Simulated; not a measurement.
{"material": "I4₁/amd BaCu₂O₂(100) on P6₃mc GaN(11-20)", "family": "junctions of semiconductors and insulators", "design": {"substrate": "GaN", "film": "BaCu2O2", "fit": 1}, "method": "One abrupt interface between two stoichiometric slabs in vacuum, at 0 K, with the film strained to the substrate. Indices are on the axes of each space group's standard setting. Each crystal was relaxed beforehand in r²SCAN+rVV10 in VASP. The learned potential PET-MAD ranked its faces and endings, and with D3 chose the arrangement, and but for magnetic metals and some other magnets set the film's thinning and inner displacements and each slab's far face, which DFT holds as they are. r²SCAN+rVV10 in our DFT code (PAW, 480 eV, dipole correction) relaxed up to 6 Å on each side of the interface, and the same atoms of each slab alone, for up to three pairs of endings. The values are those of the pair with the highest work of separation less the cost of its two cuts, which is the potential's less what the bare slabs gain in DFT. Band edges are those of the unstrained bulk crystals in HSE06, plus any spin–orbit shift from r²SCAN in VASP, lined up by the atoms' potentials in each slab's middle, and followed to the interface along any field there.", "check_against_measurements": {"summary": "The valence offsets were compared with published measurements on 103 pairs, whatever face was measured, and the conduction offsets on 40, many of them derived from measured gaps. They were 0.91 and 0.93 eV off (root mean square). Half of the valence offsets were within 0.38 eV, but 19 missed by over 1 eV, and the worst by 3.9 eV. Sorted afterwards, those with a face that is said to be made neutral by a partly filled plane, or with a warning of a field, did no better than predicting no change, and those with a gap of over 6 eV were about 1.2 eV off. The work and the dipole are unchecked. About a fifth of the library was added after this comparison: most of its magnets, ordered alloys and semimetals, every crystal of over 24 atoms, and those with Pr, Nd or a noble gas.", "properties": {"valence offset": {"bar": "missed, with a mean error in a change of 0.92 eV, against a bar of 0.35 and 1.76 for predicting no change", "least_change_taken_as_resolved": "0.95 eV"}, "conduction offset": {"bar": "missed, with a mean error in a change of 0.70 eV, against a bar of 0.35 and 1.42 for predicting no change", "least_change_taken_as_resolved": "0.95 eV"}}}, "known_limit": "Our DFT code often warns that a k-mesh, which is shifted off Γ, lacks the crystal's symmetry. For 107 bulk crystals with that warning, the HSE06 gaps were within 0.1 eV of VASP's. Its effect on the slabs is untested.", "warnings": ["Nothing tests how far the two crystals would react in time, or whether this interface could be grown. Other faces, endings or oxygen contents can give very different values."], "caution": "Some of these results are doubtful; see the notes after them.", "substrate": {"formula": "GaN", "space_group": "P6_3mc", "lattice_lengths_A": [3.182, 3.182, 5.183], "face": "(11-20)", "cells_in_the_ending": 1, "outer_planes_before_relaxing": "Ga₂N₂, Ga₂N₂ at 1.6 Å", "on_the_relaxed_bare_face": "each element's outermost atom lies at a depth of 0.0 Å for N and 0.2 Å for Ga", "hse06_gap_eV": 3.2, "r2scan_rvv10_gap_without_spin_orbit_coupling_eV": 2.32, "spin_orbit_coupling_included": true, "bare_ionisation_energy_eV": 6.62, "bare_electron_affinity_eV": 3.43}, "film": {"formula": "BaCu2O2", "space_group": "I4_1/amd", "lattice_lengths_A": [5.693, 5.693, 10.027], "face": "(100)", "cells_in_the_ending": 1, "outer_planes_before_relaxing": "Cu, Ba₂Cu₂O₄ at 1.4 Å, Cu₂ at 2.8 Å (the cut goes through a plane of Cu₂, and leaves it partly filled, with Cu)", "on_the_relaxed_bare_face": "each element's outermost atom lies at a depth of 0.0 Å for Cu, 0.3 Å for Ba and 0.3 Å for O", "note": "The lattice lengths are the unstrained crystal's, and the bare levels the strained film's.", "hse06_gap_eV": 2.58, "r2scan_rvv10_gap_without_spin_orbit_coupling_eV": 1.58, "spin_orbit_coupling_included": true, "bare_ionisation_energy_eV": 4.32, "bare_electron_affinity_eV": 1.73}, "fit": "1 cell of BaCu₂O₂(100) on 2 of GaN(11-20), with [010] along [1-100], in 57.1 Å² and 166 atoms; the film is strained by +3.4% and −3.2% in the plane and −0.4% along its normal", "values": {"valence_offset_eV": -0.06, "conduction_offset_eV": -0.67, "work_of_separation_J_per_m2": 1.7, "shortest_distance_across_A": 1.89, "interface_dipole_eV": -2.37, "alignment": "between types I and II, as the two valence edges are nearly level"}, "standard_errors": {}, "definitions": {"valence_offset_eV": "The film's valence edge less the substrate's.", "conduction_offset_eV": "The film's conduction edge less the substrate's.", "work_of_separation_J_per_m2": "The energy to part the interface into two relaxed slabs, with the film still strained.", "shortest_distance_across_A": "The shortest distance between an atom of the substrate and one of the film.", "interface_dipole_eV": "How far joining raises the film's levels against the substrate's, from where a common vacuum level puts them."}, "search": ["the learned potential PET-MAD, with D3's dispersion, relaxed 32 placings, and has a work of separation of 1.66 J/m² for this one", "GaN ends, before relaxing and in one cell of its face, in Ga₂N₂, Ga₂N₂ at 1.6 Å", "BaCu₂O₂ ends, before relaxing and in one cell of its face, in Cu, Ba₂Cu₂O₄ at 1.4 Å, Cu₂ at 2.8 Å (the cut goes through a plane of Cu₂, and leaves it partly filled, with Cu)"], "other_endings": [], "bonding": "shortest distance across 1.89 Å (Cu–N, the film's atom first); contacts within 1.17 times their covalent radii and 0.7 Å of both atoms' shortest: Cu–N 1.8 per nm² at 1.89 Å, O–Ga 5.3 per nm² at 1.96–2.10 Å, Ba–N 3.5 per nm² at 2.56–2.58 Å, Cu–Ga 1.8 per nm² at 2.57 Å", "structure": {"cell_A": [[0.0, 5.512, 0.0], [-10.366, 0.0, 0.0], [0.0, 0.0, 50.4]], "symbols": "Ga Ga N N Ga Ga N N Ga Ga N N Ga Ga N N Ga Ga N N Ga Ga N N Ga Ga N N Ga Ga N N Ga Ga N N Ga Ga N N Ga Ga N N Ga Ga N N Ga Ga N N Ga Ga N N Ga Ga N N Ga Ga N N Ga Ga N N Ga Ga N N Ga Ga N N Ga Ga N N Ga Ga N N Ga Ga N N Ga Ga N N Ga Ga N N Cu Ba Ba Cu Cu O O O O Cu Cu Ba Ba Cu Cu O O O O Cu Cu Ba Ba Cu Cu O O O O Cu Cu Ba Ba Cu Cu O O O O Cu Cu Ba Ba Cu Cu O O O O Cu Cu Ba Ba Cu Cu O O O O Cu Cu Ba Ba Cu Cu O O O O Cu", "substrate_atoms": 96, "positions_from_the_learned_potential_A": [[-0.13, 0.73, 6.88], [-2.72, 4.78, 6.88], [-1.93, 0.93, 6.65], [-4.52, 4.57, 6.65], [-0.0, 3.65, 8.2], [-2.59, 1.86, 8.2], [-1.95, 3.68, 8.24], [-4.54, 1.84, 8.24], [-0.01, 0.91, 9.86], [-2.6, 4.6, 9.86], [-1.96, 0.93, 9.83], [-4.55, 4.58, 9.83], [-0.0, 3.67, 11.42], [-2.59, 1.84, 11.42], [-1.95, 3.67, 11.42], [-4.54, 1.84, 11.42], [-0.0, 0.92, 13.01], [-2.59, 4.59, 13.01], [-1.95, 0.92, 13.01], [-4.54, 4.59, 13.01], [-0.0, 3.67, 14.61], [-2.59, 1.84, 14.61], [-1.95, 3.67, 14.61], [-4.54, 1.84, 14.61], [-0.0, 0.92, 16.2], [-2.59, 4.59, 16.2], [-1.95, 0.92, 16.2], [-4.54, 4.59, 16.2], [-0.0, 3.67, 17.79], [-2.59, 1.84, 17.79], [-1.95, 3.67, 17.79], [-4.54, 1.84, 17.79], [-10.36, 0.91, 19.37], [-2.6, 4.6, 19.36], [-1.94, 0.91, 19.35], [-4.55, 4.59, 19.39], [-0.0, 3.67, 20.96], [-2.61, 1.85, 20.89], [-1.96, 3.68, 20.94], [-4.55, 1.84, 20.95], [-10.35, 0.9, 22.51], [-2.61, 4.61, 22.54], [-1.94, 0.9, 22.46], [-4.56, 4.6, 22.62], [-0.0, 3.65, 24.09], [-2.63, 2.0, 23.82], [-1.9, 3.71, 24.05], [-4.47, 1.88, 24.07], [-5.31, 0.73, 6.88], [-7.9, 4.78, 6.88], [-7.12, 0.93, 6.65], [-9.71, 4.57, 6.65], [-5.18, 3.65, 8.2], [-7.77, 1.86, 8.2], [-7.13, 3.68, 8.24], [-9.72, 1.84, 8.24], [-5.19, 0.91, 9.86], [-7.78, 4.6, 9.86], [-7.14, 0.93, 9.83], [-9.73, 4.58, 9.83], [-5.18, 3.67, 11.42], [-7.77, 1.84, 11.42], [-7.14, 3.67, 11.42], [-9.73, 1.84, 11.42], [-5.18, 0.92, 13.01], [-7.77, 4.59, 13.01], [-7.14, 0.92, 13.01], [-9.73, 4.59, 13.01], [-5.18, 3.67, 14.61], [-7.77, 1.84, 14.61], [-7.14, 3.67, 14.61], [-9.73, 1.84, 14.61], [-5.18, 0.92, 16.2], [-7.77, 4.59, 16.2], [-7.14, 0.92, 16.2], [-9.73, 4.59, 16.2], [-5.18, 3.67, 17.79], [-7.77, 1.84, 17.79], [-7.14, 3.67, 17.79], [-9.73, 1.84, 17.79], [-5.19, 0.92, 19.37], [-7.77, 4.59, 19.38], [-7.14, 0.91, 19.38], [-9.72, 4.59, 19.38], [-5.19, 3.68, 21.0], [-7.76, 1.84, 20.98], [-7.13, 3.67, 20.97], [-9.71, 1.84, 20.95], [-5.18, 0.92, 22.58], [-7.76, 4.57, 22.6], [-7.13, 0.9, 22.59], [-9.71, 4.6, 22.56], [-5.3, 3.64, 24.19], [-7.81, 1.88, 24.09], [-7.18, 3.65, 24.15], [-9.75, 1.81, 24.09], [-0.23, 1.31, 43.75], [-2.12, 4.06, 43.45], [-4.9, 1.31, 43.43], [-8.63, 2.68, 43.45], [-8.63, 5.44, 43.44], [-2.1, 1.31, 43.41], [-4.62, 4.06, 43.23], [-9.8, 4.06, 43.29], [-7.45, 1.31, 43.3], [-5.83, 4.07, 41.88], [-1.36, 1.31, 41.66], [-7.4, 1.31, 40.57], [-9.96, 4.06, 40.58], [-3.48, 5.45, 40.61], [-3.48, 2.68, 40.61], [-7.18, 4.08, 40.61], [-10.2, 1.29, 40.54], [-4.71, 1.31, 40.59], [-2.26, 4.06, 40.62], [-0.95, 1.31, 39.12], [-6.14, 4.07, 39.12], [-2.24, 4.08, 37.7], [-4.84, 1.3, 37.7], [-8.72, 2.69, 37.71], [-8.73, 5.44, 37.71], [-2.12, 1.37, 37.7], [-4.97, 4.01, 37.71], [-9.93, 4.07, 37.71], [-7.52, 1.3, 37.71], [-6.14, 4.07, 36.29], [-0.95, 1.31, 36.29], [-7.43, 1.33, 34.87], [-10.03, 4.06, 34.87], [-3.54, 5.44, 34.87], [-3.55, 2.69, 34.87], [-7.3, 4.13, 34.87], [-10.15, 1.25, 34.87], [-4.75, 1.31, 34.87], [-2.34, 4.06, 34.87], [-0.95, 1.31, 33.45], [-6.14, 4.07, 33.45], [-2.24, 4.08, 32.03], [-4.84, 1.3, 32.04], [-8.72, 2.69, 32.04], [-8.73, 5.44, 32.04], [-2.12, 1.37, 32.04], [-4.97, 4.01, 32.04], [-9.93, 4.07, 32.04], [-7.52, 1.3, 32.04], [-6.0, 4.04, 30.5], [-0.87, 1.33, 30.69], [-7.38, 1.3, 29.17], [-9.92, 4.08, 29.22], [-3.44, 5.45, 29.31], [-3.45, 2.67, 29.3], [-7.14, 4.05, 29.04], [-10.04, 1.32, 29.31], [-4.67, 1.3, 29.31], [-2.24, 4.06, 29.35], [-0.96, 1.3, 27.99], [-6.2, 4.02, 27.44], [-2.29, 4.06, 26.58], [-4.9, 1.2, 26.49], [-8.64, 2.83, 26.35], [-8.68, 5.45, 26.08], [-2.08, 1.22, 26.54], [-4.93, 4.07, 26.07], [-9.96, 4.12, 26.02], [-7.49, 1.36, 26.11], [-0.56, 1.3, 25.45]], "relaxed_positions_A": [[-0.13, 0.73, 6.88], [-2.72, 4.78, 6.88], [-1.93, 0.93, 6.65], [-4.52, 4.57, 6.65], [-0.0, 3.65, 8.2], [-2.59, 1.86, 8.2], [-1.95, 3.68, 8.24], [-4.54, 1.84, 8.24], [-0.01, 0.91, 9.86], [-2.6, 4.6, 9.86], [-1.96, 0.93, 9.83], [-4.55, 4.58, 9.83], [-0.0, 3.67, 11.42], [-2.59, 1.84, 11.42], [-1.95, 3.67, 11.42], [-4.54, 1.84, 11.42], [-0.0, 0.92, 13.01], [-2.59, 4.59, 13.01], [-1.95, 0.92, 13.01], [-4.54, 4.59, 13.01], [-0.0, 3.67, 14.61], [-2.59, 1.84, 14.61], [-1.95, 3.67, 14.61], [-4.54, 1.84, 14.61], [-0.0, 0.92, 16.2], [-2.59, 4.59, 16.2], [-1.95, 0.92, 16.2], [-4.54, 4.59, 16.2], [-0.0, 3.67, 17.79], [-2.59, 1.84, 17.79], [-1.95, 3.67, 17.79], [-4.54, 1.84, 17.79], [-10.36, 0.91, 19.37], [-2.6, 4.6, 19.37], [-1.94, 0.91, 19.35], [-4.55, 4.59, 19.39], [-0.0, 3.67, 20.97], [-2.61, 1.85, 20.9], [-1.96, 3.68, 20.94], [-4.55, 1.83, 20.95], [-10.35, 0.9, 22.52], [-2.61, 4.61, 22.54], [-1.93, 0.9, 22.47], [-4.56, 4.6, 22.63], [0.0, 3.65, 24.1], [-2.62, 1.99, 23.86], [-1.9, 3.7, 24.06], [-4.47, 1.88, 24.07], [-5.31, 0.73, 6.88], [-7.9, 4.78, 6.88], [-7.12, 0.93, 6.65], [-9.71, 4.57, 6.65], [-5.18, 3.65, 8.2], [-7.77, 1.86, 8.2], [-7.13, 3.68, 8.24], [-9.72, 1.84, 8.24], [-5.19, 0.91, 9.86], [-7.78, 4.6, 9.86], [-7.14, 0.93, 9.83], [-9.73, 4.58, 9.83], [-5.18, 3.67, 11.42], [-7.77, 1.84, 11.42], [-7.14, 3.67, 11.42], [-9.73, 1.84, 11.42], [-5.18, 0.92, 13.01], [-7.77, 4.59, 13.01], [-7.14, 0.92, 13.01], [-9.73, 4.59, 13.01], [-5.18, 3.67, 14.61], [-7.77, 1.84, 14.61], [-7.14, 3.67, 14.61], [-9.73, 1.84, 14.61], [-5.18, 0.92, 16.2], [-7.77, 4.59, 16.2], [-7.14, 0.92, 16.2], [-9.73, 4.59, 16.2], [-5.18, 3.67, 17.79], [-7.77, 1.84, 17.79], [-7.14, 3.67, 17.79], [-9.73, 1.84, 17.79], [-5.19, 0.92, 19.37], [-7.77, 4.59, 19.38], [-7.14, 0.91, 19.38], [-9.73, 4.59, 19.38], [-5.19, 3.68, 21.0], [-7.76, 1.84, 20.98], [-7.13, 3.67, 20.96], [-9.71, 1.84, 20.95], [-5.18, 0.92, 22.58], [-7.75, 4.56, 22.6], [-7.13, 0.89, 22.59], [-9.71, 4.6, 22.56], [-5.3, 3.63, 24.2], [-7.81, 1.87, 24.1], [-7.18, 3.64, 24.14], [-9.75, 1.82, 24.1], [-0.22, 1.3, 43.74], [-2.11, 4.05, 43.44], [-4.89, 1.3, 43.42], [-8.63, 2.67, 43.44], [-8.63, 5.44, 43.44], [-2.1, 1.3, 43.41], [-4.62, 4.05, 43.22], [-9.8, 4.05, 43.28], [-7.44, 1.3, 43.29], [-5.82, 4.06, 41.87], [-1.36, 1.3, 41.65], [-7.39, 1.3, 40.57], [-9.95, 4.05, 40.57], [-3.47, 5.44, 40.61], [-3.47, 2.67, 40.6], [-7.18, 4.07, 40.61], [-10.19, 1.28, 40.53], [-4.7, 1.3, 40.58], [-2.25, 4.05, 40.61], [-0.95, 1.3, 39.12], [-6.13, 4.06, 39.11], [-2.24, 4.07, 37.7], [-4.84, 1.29, 37.7], [-8.72, 2.68, 37.7], [-8.73, 5.44, 37.7], [-2.11, 1.36, 37.7], [-4.97, 4.0, 37.7], [-9.93, 4.06, 37.7], [-7.52, 1.29, 37.7], [-6.13, 4.06, 36.28], [-0.95, 1.3, 36.28], [-7.42, 1.32, 34.86], [-10.02, 4.05, 34.86], [-3.54, 5.43, 34.86], [-3.54, 2.68, 34.86], [-7.29, 4.12, 34.86], [-10.15, 1.24, 34.86], [-4.74, 1.3, 34.86], [-2.33, 4.05, 34.86], [-0.95, 1.3, 33.45], [-6.13, 4.06, 33.44], [-2.24, 4.07, 32.03], [-4.84, 1.29, 32.03], [-8.72, 2.68, 32.03], [-8.73, 5.44, 32.03], [-2.11, 1.36, 32.03], [-4.97, 4.0, 32.03], [-9.93, 4.06, 32.03], [-7.52, 1.29, 32.03], [-6.01, 4.03, 30.5], [-0.87, 1.33, 30.69], [-7.38, 1.29, 29.15], [-9.92, 4.07, 29.17], [-3.45, 5.45, 29.31], [-3.46, 2.67, 29.3], [-7.14, 4.04, 29.05], [-10.05, 1.32, 29.29], [-4.67, 1.3, 29.31], [-2.25, 4.06, 29.34], [-0.97, 1.3, 27.99], [-6.18, 4.02, 27.46], [-2.31, 4.07, 26.57], [-4.9, 1.19, 26.5], [-8.59, 2.88, 26.34], [-8.69, 5.47, 26.12], [-2.1, 1.24, 26.55], [-4.92, 4.07, 26.07], [-9.96, 4.13, 26.05], [-7.49, 1.37, 26.11], [-0.58, 1.3, 25.47]], "largest_force_eV_per_A": 0.038}, "notes_on_the_results": {"warnings": ["BaCu₂O₂'s bare levels, and so the dipole, are those of its partly filled plane, and may be far from a real surface's. So may the line-up, where the crystals hardly bond.", "Alone, the slab of BaCu₂O₂ has rearranged, moving an atom of Cu by 1.4 Å. Its bare levels are that slab's, and the work is measured against it."]}, "run_times": ["structure search with the learned potential PET-MAD and D3 (166 atoms): 362 s on 16 vCPUs (AMD EPYC).", "r²SCAN+rVV10 potentials and edges of a bulk crystal in our DFT code, 2 runs (4 to 10 atoms): 6 s each on 16 vCPUs (AMD EPYC, Intel Xeon).", "HSE06 band edges of a bulk crystal in our DFT code, 2 runs (4 to 10 atoms): 7 to 9 s each on 16 vCPUs (AMD EPYC, Intel Xeon).", "r²SCAN+rVV10 relaxation of a slab in our DFT code, 3 runs (70 to 166 atoms): 91 to 505 s each on 16 vCPUs (Intel Xeon).", "r²SCAN+rVV10 single point of a slab in our DFT code, 3 runs (70 to 166 atoms): 40 to 162 s each on 16 vCPUs (AMD EPYC, Intel Xeon)."]}